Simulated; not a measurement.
{"formula": "RbH2Cl3", "space_group": "C2/c", "property": "effective masses", "method": {"name": "r²SCAN without spin–orbit coupling or phonons, as the bare bands' conductivity masses, averaged over each edge's carriers at 300 K", "program": "The DFT code and BoltzTraP2 26.3.1", "known_error": "We have no test on bands as narrow as its holes', whose masses depend strongly on the functional, and whose real carriers often hop as small polarons, while in our tests the electrons' masses of 12 semiconductors were 8% off HSE06's."}, "notes": ["A carrier's mass is the harmonic mean over directions.", "The distance to the next band is the least at one k-point, among the states within 0.1 eV of the edge.", "The remaining notes are on the crystal's structure and ground state.", "The gap of a halide in r²SCAN is typically 25 to 35% too narrow, by our tests."], "structure": {"cell": {"a": 11.002, "b": 8.003, "c": 7.123, "beta": 112.91}, "sites": [["Rb", "4e", 0, 0.2308, 0.25], ["H", "8f", 0.1206, 0.332, 0.7286], ["Cl", "4e", 0, 0.8214, 0.25], ["Cl", "8f", 0.1972, 0.4456, 0.6803]], "relaxed_in": "r²SCAN", "starting_structure": "a guess, made by putting other elements into another crystal's structure, and relaxing or resizing it with learned potentials"}, "values": {"electron_mass_mₑ": 0.44, "electron_masses_by_direction_mₑ": {"at 9° from a": 0.42, "along b": 0.43, "at 9° from the normal to the ab plane": 0.5}, "electron_density_of_states_mass_mₑ": 0.44, "effective_density_of_conduction_states_at_300_K_per_cm3": 7.3e+18, "conduction_bottom_at": "Γ", "distance_to_the_next_conduction_band_eV": 1.16, "hole_mass_mₑ": 3.9, "hole_masses_by_direction_mₑ": {"along a": 2.0, "along b": 4.0, "normal to the ab plane": 30}, "hole_density_of_states_mass_mₑ": 7.9, "effective_density_of_valence_states_at_300_K_per_cm3": 5.6e+20, "valence_top_at": "Γ", "distance_to_the_next_valence_band_eV": 0.0}, "ground_state": {"method": "r²SCAN", "program": "dft", "energy_above_hull_meV_per_atom": 2, "magnetic_order": "none"}, "run_times": {"this_property": ["r²SCAN single point with band energies, 3 runs (12 atoms, 36 k-points): from 5 s (bands at 22 k-points) to 21 s (bands at 54 k-points) on 4 vCPUs, summing to 36 s.", "r²SCAN single point with band energies, 4 runs (12 atoms, 36 k-points): from 6 s (bands at 266 k-points) to 33 s (bands at 282 k-points) on 16 vCPUs, summing to 59 s.", "BoltzTraP2, band interpolation and Boltzmann transport (12 atoms, 8 bands, 600 irreducible k-points): 33 s on 4 vCPUs (Intel Xeon).", "Together these used 20 vCPU-minutes."]}}